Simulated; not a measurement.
{"formula": "La3IrIn5", "space_group": "P-62m", "property": "orbital make-up of the electronic states", "method": {"name": "r²SCAN, with Löwdin's projections of the states", "program": "our DFT code", "known_error": "In our tests on 61 crystals, our DFT code and VASP agreed within 0.05 eV on a centre and 1 point on a share nine times in ten, but another choice of orbitals often changes a share by 10 to 60% of itself, and typically moves a centre by 0.1 eV, or by 0.3 for an early metal's d and 0.7 for a metal's p."}, "notes": ["Our DFT code projects the states on free atoms' orbitals, made orthogonal by Löwdin's method, and our own script averages over energy, so counts and shares are approximate.", "A shell's centre is the mean energy of the middle 80% of its filled states, over all its element's atoms, and its marks are the means around their 10% and 90% points. Its count includes its share of the bonds, so a formally empty shell has one too.", "Energies are from the Fermi level, and states are counted down to −12 eV, or −17 for La 5d, In 5s and In 5p. A shell may have gaps between its marks, so its centre is a mean and needn't be a level. Weight in a distant band can pull a mark far out, and the centre too.", "Densities of states are of both spins, and are converged to about 5%, except beside narrow peaks and in dips. Those at the Fermi level are averaged over about 0.1 eV, so beside a steep edge they take in its tail.", "The rest of the states lies in shells that aren't named, such as most elements' outer s, or in no orbital, as between the atoms. Most metals' empty p shells aren't projected on, so their neighbours' counts and shares take in part of that weight.", "The d shell of La is wide enough to take in part of the neighbours' states, so its weight in the filled states and at the Fermi level can be too high.", "The f shell of La is empty in the free atom, so its count is mixed in from other states, and its weight in the filled states and at the Fermi level depends much on the projection.", "These states are calculated without spin–orbit coupling, which would split In 5p and Ir 5d."], "structure": {"cell": {"a": 7.674, "c": 4.734}, "sites": [["La", "3f", 0.3858, 0, 0], ["Ir", "1a", 0, 0, 0], ["In", "2d", "1/3", "2/3", 0.5], ["In", "3g", 0.7676, 0, 0.5]], "relaxed_in": "r²SCAN", "starting_structure": "a guess, made by putting other elements into another crystal's structure, and relaxing or resizing it with learned potentials"}, "values": {"filled_shells": {"La 5d": {"electrons_per_atom": 2.1, "centre_eV": -1.88, "lower_mark_eV": -5.6, "upper_mark_eV": -0.3}, "La 4f": {"electrons_per_atom": 0.1, "centre_eV": -1.48, "lower_mark_eV": -3.6, "upper_mark_eV": -0.3}, "Ir 5d": {"electrons_per_atom": 8.0, "centre_eV": -2.3, "lower_mark_eV": -3.4, "upper_mark_eV": -1.3}, "In 5s": {"electrons_per_atom": 1.1, "centre_eV": -5.65, "lower_mark_eV": -7.7, "upper_mark_eV": -2.5}, "In 5p": {"electrons_per_atom": 2.1, "centre_eV": -2.23, "lower_mark_eV": -6.0, "upper_mark_eV": -0.4}}, "states_at_the_fermi_level_per_eV_per_atom": 0.46, "mean_states_per_eV_per_atom_in_ranges_from_the_fermi_level": {"−1.5 to 0 eV": 0.72, "−0.3 to 0 eV": 0.56, "0 to 0.3 eV": 0.4, "0 to 1.5 eV": 0.5}, "shares_at_the_fermi_level_percent": {"In 5p": 39, "La 5d": 39, "Ir 5d": 8, "La 4f": 4, "In 5s": 4, "the rest": 6}, "states_at_the_fermi_level_per_eV_per_atom_of_its_element": {"La 5d": 0.53, "La 4f": 0.057, "Ir 5d": 0.35, "In 5s": 0.03, "In 5p": 0.33}}, "ground_state": {"method": "r²SCAN", "program": "our DFT code", "energy_above_hull_meV_per_atom": 0, "magnetic_order": "none"}, "notes_on_the_results": {"notes": ["Within 1.5 eV of the Fermi level the density of states, per eV and atom and averaged over about 0.1 eV, is highest (1.28) at −0.60 eV. It stays above half of that from −0.88 to −0.33 eV. Within 1.5 eV of the Fermi level it is lowest (0.29) at +0.55 eV."]}, "run_times": {"this_property": ["Our DFT code, r²SCAN single point with density of states (9 atoms, 288 k-points, 1,400-point k-mesh for the density of states): 30 s on 16 vCPUs (AMD EPYC)."]}}